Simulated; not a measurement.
{"material": "Pm-3m RuAl(110) on Pnma GdAlO₃(100)", "family": "metals on semiconductors and insulators", "design": {"substrate": "GdAlO3", "film": "RuAl", "fit": 1}, "method": "One abrupt interface between two stoichiometric slabs in vacuum, at 0 K, with the film strained to the substrate. Indices are on the axes of each space group's standard setting. Each crystal was relaxed beforehand in r²SCAN+rVV10 in VASP. The learned potential PET-MAD ranked its faces and endings, and with D3 chose the arrangement, and but for magnetic metals and some other magnets set the film's thinning and inner displacements and each slab's far face, which DFT holds as they are. r²SCAN+rVV10 in our DFT code (PAW, 480 eV, dipole correction) relaxed up to 6 Å on each side of the interface, and the same atoms of each slab alone, for up to three pairs of endings. The values are those of the pair with the highest work of separation less the cost of its two cuts, which is the potential's less what the bare slabs gain in DFT. Band edges are those of the unstrained bulk crystals in HSE06, plus any spin–orbit shift from r²SCAN in VASP, lined up by the atoms' potentials in each slab's middle, and followed to the interface along any field there.", "check_against_measurements": {"summary": "The barriers were compared with published measurements on 249 pairs, whatever face was measured and with a pair's two barriers related by its measured gap, and were 0.45 eV off for electrons and 0.53 for holes (root mean square), with the largest misses on wide gaps. Their differences between two substrates under one metal beat predicting none, though for electrons only narrowly without the gaps of over 5 eV, but those between two metals on one substrate didn't: they were 0.44 eV off against 0.38, though 70% of those measured at 0.2 eV or more had the right sign. The works were compared with those of 62 pairs, mostly from liquid drops on ceramics or glass and then raised by 28% (the median by which the solid metals' calculated surface energies exceed their liquids' measured surface tensions), and were 0.76 J/m² too high on average, most of all on nitrides, SiC and diamond, and their differences were worse than predicting none (1.04 against 0.54 J/m²). The dipole is unchecked. Where two metals' barriers were calculated to differ by 0.65 eV or more, the measured difference was typically a third of that, so a ranking of metals is the calculation's, and may not hold in real contacts. The 25 electron barriers that were calculated at 0.6 eV or less, with 1.5 eV or more for holes, were 0.5 eV too low on average. About a fifth of the library was added after this comparison: most of its magnets, ordered alloys and semimetals, every crystal of over 24 atoms, and those with Pr, Nd or a noble gas. Eleven electron barriers with those metals, seven of them Cr's, were then 0.77 eV off, or 0.43 without Cr on BN, which was 2.2 eV too low. Three more were stopped unfinished.", "properties": {"electron barrier": {"bar": "missed, with an error in a change of substrate of 0.63 eV, against a bar of 0.40 and 1.31 for predicting no change", "least_change_taken_as_resolved": "0.65 eV"}, "hole barrier": {"bar": "missed, with an error in a change of substrate of 0.80 eV, against a bar of 0.40 and 1.71 for predicting no change", "least_change_taken_as_resolved": "0.8 eV"}}, "failed": {"a barrier's change between two metals on one substrate": "an error of 0.44 eV, against a bar of 0.40 and 0.38 for predicting no change", "work of separation": "an error in a change of 1.04 J/m², against a bar of 0.45 and 0.54 for predicting no change"}}, "known_limit": "Against measurements of liquid metals on crystals with a gap, this method's works of separation did worse than predicting no change. They are those of ideal, clean faces, and can be many times the measured ones, above all on diamond, SiC and nitrides. Where our DFT code holds a lanthanide's 4f shell in the core, it uses pslibrary's PAW files with an added f projector. That projector was set by agreement with VASP, so a repeat in VASP isn't wholly independent.", "warnings": ["The 4f electrons of Gd are held in the core, as for a trivalent atom, by pslibrary's PAW files with an added f projector that was set by agreement with VASP.", "Nothing tests how far the two crystals would react in time, or whether this interface could be grown. Other faces, endings or oxygen contents can give very different values."], "substrate": {"formula": "GdAlO3", "space_group": "Pnma", "lattice_lengths_A": [5.278, 7.403, 5.214], "face": "(100)", "cells_in_the_ending": 1, "outer_planes_before_relaxing": "O₂, GdAl₂O₂ at 1.1 Å, Gd at 1.3 Å, O₂ at 2.3 Å", "on_the_relaxed_bare_face": "each element's outermost atom lies at a depth of 0.0 Å for O, 0.7 Å for Gd and 1.0 Å for Al", "hse06_gap_eV": 6.84, "r2scan_rvv10_gap_without_spin_orbit_coupling_eV": 5.81, "spin_orbit_coupling_included": true, "bare_ionisation_energy_eV": 7.83, "bare_electron_affinity_eV": 0.99}, "film": {"formula": "RuAl", "space_group": "Pm-3m", "lattice_lengths_A": [2.979, 2.979, 2.979], "face": "(110)", "cells_in_the_ending": 1, "outer_planes_before_relaxing": "RuAl, RuAl at 2.1 Å", "on_the_relaxed_bare_face": "each element's outermost atom lies at a depth of 0.0 Å for Ru and 0.0 Å for Al", "note": "The lattice lengths are the unstrained crystal's, and the bare levels the strained film's.", "bare_work_function_eV": 4.81}, "fit": "3 cells of RuAl(110) on 1 of GdAlO₃(100), with [1-11] along [001], in 38.6 Å² and 106 atoms; the film is strained by +1.5% and +1.1% in the plane and −0.8% along its normal", "values": {"electron_barrier_eV": 2.75, "hole_barrier_eV": 4.09, "work_of_separation_J_per_m2": 1.7, "shortest_distance_across_A": 1.95, "interface_dipole_eV": 1.06}, "standard_errors": {}, "definitions": {"electron_barrier_eV": "The substrate's conduction edge less the Fermi level.", "hole_barrier_eV": "The Fermi level less the substrate's valence edge.", "work_of_separation_J_per_m2": "The energy to part the interface into two relaxed slabs, with the film still strained.", "shortest_distance_across_A": "The shortest distance between an atom of the substrate and one of the film.", "interface_dipole_eV": "How far joining raises the film's levels against the substrate's, from where a common vacuum level puts them."}, "search": ["the learned potential PET-MAD, with D3's dispersion, relaxed 32 placings, and has a work of separation of 1.87 J/m² for this one", "GdAlO₃ ends, before relaxing and in one cell of its face, in O₂, GdAl₂O₂ at 1.1 Å, Gd at 1.3 Å, O₂ at 2.3 Å", "RuAl ends, before relaxing and in one cell of its face, in RuAl, RuAl at 2.1 Å", "the potential has no spin, and was given Y in place of Gd"], "other_endings": [], "bonding": "shortest distance across 1.95 Å (Al–O, the film's atom first); contacts within 1.17 times their covalent radii and 0.7 Å of both atoms' shortest: Al–O 5.2 per nm² at 1.95–1.98 Å, Ru–O 5.2 per nm² at 2.24–2.25 Å, Ru–Al 2.6 per nm² at 2.85 Å, Al–Gd 2.6 per nm² at 3.04 Å", "structure": {"cell_A": [[5.214, 0.0, 0.0], [0.0, 7.403, 0.0], [0.0, 0.0, 43.2]], "symbols": "O O Gd O Al Al O Gd O O O O Gd O Al Al O Gd O O O O Gd O Al Al O Gd O O O O Gd O Al Al O Gd O O O O Gd O Al Al O Gd O O O O Gd O Al Al O Gd O O O O Gd O Al Al O Gd O O Ru Al Ru Al Ru Al Ru Al Ru Al Ru Al Ru Al Ru Al Ru Al Ru Al Ru Al Ru Al Ru Al Ru Al Ru Al Ru Al Ru Al Ru Al", "substrate_atoms": 70, "positions_from_the_learned_potential_A": [[3.56, 3.58, 6.74], [3.56, 0.12, 6.75], [2.77, 5.55, 7.43], [0.44, 1.85, 7.48], [5.09, 0.09, 7.74], [5.09, 3.61, 7.74], [4.98, 5.55, 7.7], [2.64, 1.85, 7.8], [1.51, 4.0, 8.69], [1.51, 7.11, 8.69], [4.16, 3.39, 9.29], [4.16, 0.31, 9.29], [0.11, 5.55, 10.02], [2.17, 1.85, 10.18], [2.6, 0.01, 10.28], [2.6, 3.69, 10.28], [3.03, 5.55, 10.36], [5.17, 1.85, 10.59], [1.1, 4.01, 11.4], [1.1, 7.09, 11.4], [3.68, 3.39, 11.85], [3.68, 0.32, 11.85], [2.56, 5.55, 12.72], [0.4, 1.85, 12.85], [0.0, 0.0, 12.93], [0.0, 3.7, 12.93], [4.82, 5.55, 13.01], [2.66, 1.85, 13.15], [1.49, 4.0, 14.06], [1.49, 7.1, 14.06], [4.1, 3.4, 14.44], [4.1, 0.3, 14.44], [0.05, 5.55, 15.36], [2.21, 1.85, 15.49], [2.61, 0.0, 15.57], [2.61, 3.7, 15.57], [3.0, 5.55, 15.65], [5.16, 1.85, 15.79], [1.12, 4.0, 16.7], [1.12, 7.1, 16.7], [3.73, 3.4, 17.08], [3.73, 0.3, 17.08], [2.56, 5.55, 17.99], [0.4, 1.85, 18.13], [0.0, 0.0, 18.21], [0.0, 3.7, 18.21], [4.82, 5.55, 18.29], [2.66, 1.85, 18.42], [1.52, 4.02, 19.31], [1.52, 7.09, 19.32], [4.11, 3.39, 19.74], [4.12, 0.31, 19.75], [0.06, 5.56, 20.58], [2.19, 1.85, 20.76], [2.6, 7.4, 20.85], [2.59, 3.71, 20.83], [3.03, 5.55, 20.94], [5.14, 1.84, 21.08], [1.06, 4.0, 21.91], [1.08, 7.1, 21.92], [3.67, 3.44, 22.4], [3.68, 0.3, 22.43], [2.6, 5.52, 23.23], [0.3, 1.84, 23.36], [0.04, 7.37, 23.49], [5.17, 3.76, 23.47], [4.82, 5.58, 23.57], [2.52, 1.89, 23.62], [1.47, 3.92, 24.49], [1.68, 7.15, 24.48], [1.28, 4.96, 36.46], [0.41, 0.03, 36.43], [4.75, 6.19, 34.38], [2.14, 6.2, 34.41], [1.27, 4.96, 32.33], [0.4, 0.03, 32.31], [4.74, 6.19, 30.24], [2.13, 6.19, 30.25], [1.28, 4.98, 28.13], [0.37, 7.4, 28.17], [4.64, 6.21, 25.98], [2.15, 6.25, 26.17], [3.02, 0.03, 36.46], [2.14, 2.5, 36.43], [1.28, 1.26, 34.38], [3.88, 1.26, 34.41], [3.01, 0.03, 32.33], [2.14, 2.49, 32.31], [1.28, 1.26, 30.24], [3.89, 1.27, 30.25], [3.0, 0.02, 28.2], [2.17, 2.51, 28.15], [1.23, 1.2, 26.15], [3.91, 1.24, 26.26], [4.75, 2.5, 36.46], [3.88, 4.96, 36.43], [3.01, 3.73, 34.38], [0.41, 3.73, 34.41], [4.75, 2.49, 32.33], [3.88, 4.96, 32.31], [3.01, 3.73, 30.23], [0.41, 3.74, 30.25], [4.79, 2.51, 28.19], [3.88, 4.96, 28.11], [3.13, 3.62, 26.0], [0.47, 3.73, 26.15]], "relaxed_positions_A": [[3.56, 3.58, 6.74], [3.56, 0.12, 6.75], [2.77, 5.55, 7.43], [0.44, 1.85, 7.48], [5.09, 0.09, 7.74], [5.09, 3.61, 7.74], [4.98, 5.55, 7.7], [2.64, 1.85, 7.8], [1.51, 4.0, 8.69], [1.51, 7.11, 8.69], [4.16, 3.39, 9.29], [4.16, 0.31, 9.29], [0.11, 5.55, 10.02], [2.17, 1.85, 10.18], [2.6, 0.01, 10.28], [2.6, 3.69, 10.28], [3.03, 5.55, 10.36], [5.17, 1.85, 10.59], [1.1, 4.01, 11.4], [1.1, 7.09, 11.4], [3.68, 3.39, 11.85], [3.68, 0.32, 11.85], [2.56, 5.55, 12.72], [0.4, 1.85, 12.85], [0.0, 0.0, 12.93], [0.0, 3.7, 12.93], [4.82, 5.55, 13.01], [2.66, 1.85, 13.15], [1.49, 4.0, 14.06], [1.49, 7.1, 14.06], [4.1, 3.4, 14.44], [4.1, 0.3, 14.44], [0.05, 5.55, 15.36], [2.21, 1.85, 15.49], [2.61, 0.0, 15.57], [2.61, 3.7, 15.57], [3.0, 5.55, 15.65], [5.16, 1.85, 15.79], [1.12, 4.0, 16.7], [1.12, 7.1, 16.7], [3.73, 3.4, 17.08], [3.73, 0.3, 17.08], [2.56, 5.55, 17.99], [0.4, 1.85, 18.13], [0.0, 0.0, 18.21], [0.0, 3.7, 18.21], [4.82, 5.55, 18.29], [2.66, 1.85, 18.42], [1.49, 3.99, 19.33], [1.49, 7.11, 19.33], [4.1, 3.4, 19.73], [4.1, 0.29, 19.73], [0.05, 5.56, 20.62], [2.23, 1.85, 20.78], [2.61, 7.39, 20.86], [2.6, 3.71, 20.84], [3.0, 5.55, 20.91], [5.17, 1.84, 21.07], [1.1, 3.97, 21.94], [1.12, 7.12, 21.95], [3.71, 3.45, 22.39], [3.72, 0.26, 22.41], [2.61, 5.52, 23.28], [0.29, 1.83, 23.37], [0.06, 7.36, 23.47], [5.22, 3.74, 23.45], [4.87, 5.57, 23.55], [2.56, 1.86, 23.65], [1.47, 3.9, 24.55], [1.63, 7.17, 24.55], [1.26, 4.98, 36.54], [0.39, 0.05, 36.51], [4.73, 6.22, 34.46], [2.13, 6.22, 34.5], [1.26, 4.98, 32.41], [0.39, 0.05, 32.4], [4.73, 6.2, 30.31], [2.12, 6.21, 30.33], [1.26, 5.0, 28.21], [0.33, 7.42, 28.23], [4.61, 6.27, 26.02], [2.14, 6.28, 26.24], [3.0, 0.05, 36.54], [2.13, 2.52, 36.51], [1.26, 1.28, 34.46], [3.86, 1.28, 34.5], [3.0, 0.05, 32.41], [2.12, 2.51, 32.4], [1.27, 1.28, 30.32], [3.88, 1.28, 30.32], [2.96, 0.04, 28.28], [2.14, 2.53, 28.21], [1.19, 1.22, 26.21], [3.86, 1.27, 26.34], [4.74, 2.52, 36.54], [3.86, 4.99, 36.51], [3.0, 3.75, 34.46], [0.39, 3.75, 34.5], [4.73, 2.51, 32.41], [3.86, 4.98, 32.4], [2.99, 3.75, 30.3], [0.39, 3.75, 30.33], [4.77, 2.54, 28.26], [3.86, 4.99, 28.17], [3.11, 3.65, 26.06], [0.44, 3.77, 26.2]], "largest_force_eV_per_A": 0.078}, "run_times": ["structure search with the learned potential PET-MAD and D3 (106 atoms): 212 s on 16 vCPUs (AMD EPYC).", "r²SCAN+rVV10 potentials and edges of a bulk crystal in our DFT code (20 atoms): 5 s on 16 vCPUs (AMD EPYC).", "HSE06 band edges of a bulk crystal in our DFT code (20 atoms): 28 s on 16 vCPUs (AMD EPYC).", "r²SCAN+rVV10 relaxation of a slab in our DFT code, 2 runs (70 to 106 atoms): 84 to 810 s each on 16 vCPUs (AMD EPYC).", "r²SCAN+rVV10 single point of a slab in our DFT code, 2 runs (70 to 106 atoms): 63 to 255 s each on 16 vCPUs (AMD EPYC).", "r²SCAN+rVV10 relaxation of a slab in our DFT code (36 atoms): 39 s on 16 vCPUs (AMD EPYC).", "r²SCAN+rVV10 single point of a slab in our DFT code (36 atoms): 21 s on 16 vCPUs (AMD EPYC)."]}